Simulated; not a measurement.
{"title": "P dissolved in TiSi, between its sites and at its vacancies", "series": ["Light impurities in TiSi, at Si vacancies", "Light impurities in TiSi, at Ti vacancies", "Light impurities in TiSi, between the sites", "P in silicides, at vacancies", "P in silicides, between the sites"], "method": "Plane-wave PAW DFT in VASP 6.6.1, in a neutral periodic cell of the ideal crystal, of fixed size, with no spin–orbit coupling. The supercells have no spin, though PBEsol tested the guest's main structures for a moment. The learned potentials PET-MAD-S 1.6 and PET-OMat-S 1.0 proposed structures and shaped the optimiser's steps, and give none of the values. r²SCAN relaxed them with quicker settings: a coarse 2×2×2 k-mesh, a smearing of 0.2 eV, a cutoff of 400 eV, and softer PAW datasets, some with fewer semicore shells. Those also gave the guest's force constants, by central differences with the host held still. Its final energies are single points at 500 eV, with the recommended or harder datasets, on a 5×5×5 mesh in the coarse mesh's density (Harris's energy), extrapolated from a smearing of 0.1 eV to none. For those each structure was given any symmetry that it had within 0.1 Å, and stretched to those datasets' lattice, which was relaxed at 800 eV. r²SCAN+rVV10, PBEsol and RPBE gave single points at those structures on the coarse mesh, stretched to each one's own lattice (for r²SCAN+rVV10 only to first order, by the pressure), and take r²SCAN's correction for the mesh and its force constants. Each relaxed its own gases and elements.", "search": "Each potential relaxed the guest from starts all over the crystal and within 2.8 Å of each vacancy, and shook the lowest forms. Forms with a neighbour of another element in the vacancy, and the guest at that neighbour's site, were also sought. r²SCAN screened the unlike low ones by single points, and relaxed the likeliest. A lower form can be missed, and the guest meets no other defect or guest. Twenty random cases were searched again, harder and from another seed but with the same potentials. They gave no lower interstitial, and one trap that was 0.04 eV lower. ", "definitions": "A solution energy is that of putting one guest atom in the crystal, in the lowest form found, and is positive where that costs energy. It's static unless it has the zero-point energies, of the guest and the gas alone. At a vacancy the guest may take the empty site or lie beside it, and the removed atom joins its own pure element (diamond-cubic Si; hexagonal close-packed Ti), so those energies are lower in a crystal that is poor in that element, and the sites are not for one equilibrium. A binding energy is that gained when an interstitial guest meets a vacancy that is already there. A solubility is the guests per host atom in equilibrium with 1 bar of each named gas, for an ideal gas and guests that don't meet. Above about −2 it only says how far the guest's activity must fall for the solution to be dilute, and any compound that the guest forms with the host would cap it. Values at a temperature count the guest's own harmonic vibrations and its equivalent places, but not the host's vibrations, expansion, melting or changes of phase, which can be worth a decade or two. A relaxation volume is the defect's swelling of the crystal at a fixed shape: the rise in the cell's pressure times its volume, over the bulk modulus for an even scaling of the perfect crystal. A free crystal's can differ much where the crystal is anisotropic or its atoms shift under pressure, and a small one even in sign. The strain energy is roughly what the even swelling would release, and hasn't been taken off.", "known_errors": "We found no sound measurement for this sort of guest and host, so these values are unchecked. In tests, a still finer mesh moved solution and binding energies by up to 0.07 eV (6%) in eight cases, harder datasets at 600 eV by up to 0.04 eV (1%) in six, and a self-consistent density moved five solution energies by up to 0.03 eV (1%). Seventeen metals' vacancies were within 3% of a second program's. The fine mesh's own correction can be 0.6 eV (20 to 60%), so the other methods, which borrow it, aren't wholly independent. The cell's size wasn't tested. Relaxation volumes come from the coarse mesh, and were up to 12% off for five interstitials, and probably about 20% for copper's vacancy, though one doubtful test gave 50%.", "host": {"name": "TiSi", "structure": "FeB type", "space_group": "Pnma (62)", "r²SCAN lattice constants, Å": [6.513, 3.634, 4.994], "r²SCAN bulk modulus, under a uniform stretch with no relaxation, GPa": 155, "supercell": "96 sites, about 12 Å or more from their images", "formation energy, eV per atom": {"r²SCAN": -0.8, "r²SCAN+rVV10": -0.82, "PBEsol": -0.85, "RPBE": -0.74}, "r²SCAN mean Bader charges, e": {"Ti": 1.23, "Si": -1.23}}, "forms": {"as an interstitial": {"solution energy, eV": {"from P₂ gas": {"static": {"r²SCAN": 2.09, "r²SCAN+rVV10": 1.91, "PBEsol": 1.53, "RPBE": 2.13}, "with zero-point energies": {"r²SCAN": 2.13, "r²SCAN+rVV10": 1.95, "PBEsol": 1.57, "RPBE": 2.17}}, "from PH₃, leaving H₂": {"static": {"r²SCAN": 3.06, "r²SCAN+rVV10": 2.89, "PBEsol": 2.6, "RPBE": 2.94}, "with zero-point energies": {"r²SCAN": 2.89, "r²SCAN+rVV10": 2.72, "PBEsol": 2.43, "RPBE": 2.77}}}, "agreement": "r²SCAN, r²SCAN+rVV10, PBEsol and RPBE put the static solution energy from P₂ gas from 1.53 to 2.13 eV, a spread of 29% of r²SCAN's value.", "log₁₀ of the solubility in this form": {"under P₂": {"100 °C": {"r²SCAN": -33.8, "r²SCAN+rVV10": -31.4, "PBEsol": -26.2, "RPBE": -34.4}, "400 °C": {"r²SCAN": -21.0, "r²SCAN+rVV10": -19.6, "PBEsol": -16.8, "RPBE": -21.3}, "800 °C": {"r²SCAN": -14.9, "r²SCAN+rVV10": -14.1, "PBEsol": -12.3, "RPBE": -15.2}}, "under PH₃ and H₂": {"100 °C": {"r²SCAN": -40.1, "r²SCAN+rVV10": -37.7, "PBEsol": -33.9, "RPBE": -38.5}, "400 °C": {"r²SCAN": -22.0, "r²SCAN+rVV10": -20.7, "PBEsol": -18.6, "RPBE": -21.2}, "800 °C": {"r²SCAN": -13.5, "r²SCAN+rVV10": -12.7, "PBEsol": -11.4, "RPBE": -13.0}}}, "r²SCAN's lowest form": {"form": "The guest lies 1.97 Å from the nearest site, which is one of Ti.", "guest's nearest atoms' distances, Å": {"Ti": [2.27, 2.27, 2.31, 2.31], "Si": [2.41, 2.41, 2.43, 2.43]}, "guest's Bader charge, e": -1.6, "guest's Bader volume, Å³": 16.0, "quanta of the guest's vibrations, meV": [34, 47, 51], "relaxation volume, Å³": 16.7, "strain energy of the fixed cell, eV": 0.1, "atoms around the guest (x y z from it, Å)": "Ti -1.54 0.00 1.67; Ti 2.25 0.00 0.29; Ti -0.37 2.04 -1.03; Ti -0.37 -2.04 -1.03; Si 0.56 1.82 1.47; Si 0.56 -1.82 1.47; Si 1.12 0.00 -2.15; Si -2.18 0.00 -1.08; Si 1.14 0.00 2.92; Si -2.78 1.86 0.37; Si -2.78 -1.86 0.37"}, "other low forms": [{"static energy over that form, eV": {"r²SCAN": 0.14, "r²SCAN+rVV10": 0.15, "PBEsol": 0.18, "RPBE": 0.17}, "in r²SCAN": {"form": "The guest lies 1.85 Å from the nearest site, which is one of Ti.", "guest's nearest atoms' distances, Å": {"Ti": [2.21, 2.21, 2.43, 2.44], "Si": [2.21, 2.22]}, "guest's Bader charge, e": -1.87, "guest's Bader volume, Å³": 17.5, "quanta of the guest's vibrations, meV": [34, 51, 63], "relaxation volume, Å³": 17.8, "strain energy of the fixed cell, eV": 0.11, "atoms around the guest (x y z from it, Å)": "Ti 0.09 -2.18 -0.32; Ti 0.09 2.18 -0.32; Si 2.17 0.00 -0.44; Si -1.54 0.00 -1.60; Ti -2.24 0.00 0.95; Ti 1.10 0.00 2.18; Ti 1.00 0.00 -2.73; Si -0.79 -1.85 2.13; Si -0.79 1.85 2.13; Si 2.54 -1.87 1.04; Si 2.54 1.87 1.04"}}]}, "at the Si vacancy": {"lone vacancy's formation energy, eV": {"r²SCAN": 2.84, "r²SCAN+rVV10": 2.94, "PBEsol": 3.0, "RPBE": 2.55}, "solution energy, with the making of the vacancy, eV": {"from P₂ gas": {"static": {"r²SCAN": -1.46, "r²SCAN+rVV10": -1.63, "PBEsol": -1.65, "RPBE": -1.03}, "with zero-point energies": {"r²SCAN": -1.42, "r²SCAN+rVV10": -1.6, "PBEsol": -1.62, "RPBE": -0.99}}, "from PH₃, leaving H₂": {"static": {"r²SCAN": -0.48, "r²SCAN+rVV10": -0.66, "PBEsol": -0.58, "RPBE": -0.22}, "with zero-point energies": {"r²SCAN": -0.66, "r²SCAN+rVV10": -0.84, "PBEsol": -0.75, "RPBE": -0.39}}}, "binding energy, eV": {"static": {"r²SCAN": 6.38, "r²SCAN+rVV10": 6.49, "PBEsol": 6.18, "RPBE": 5.71}, "with zero-point energies": {"r²SCAN": 6.39, "r²SCAN+rVV10": 6.5, "PBEsol": 6.19, "RPBE": 5.72}}, "agreement": "r²SCAN, r²SCAN+rVV10, PBEsol and RPBE put the static binding energy from 5.71 to 6.49 eV, a spread of 12% of r²SCAN's value.", "log₁₀ of the vacancies per host atom that would trap half of the guests": {"100 °C": {"r²SCAN": -86.7, "r²SCAN+rVV10": -88.1, "PBEsol": -83.9, "RPBE": -77.6}, "400 °C": {"r²SCAN": -48.2, "r²SCAN+rVV10": -49.0, "PBEsol": -46.7, "RPBE": -43.2}, "800 °C": {"r²SCAN": -30.4, "r²SCAN+rVV10": -30.9, "PBEsol": -29.4, "RPBE": -27.2}}, "in r²SCAN": {"form": "The guest is on a site of Si, 0.01 Å from its centre.", "guest's nearest atoms' distances, Å": {"Si": [2.42, 2.42], "Ti": [2.52, 2.53, 2.53, 2.54, 2.54, 2.68, 2.73]}, "guest's Bader charge, e": -1.75, "guest's Bader volume, Å³": 19.6, "quanta of the guest's vibrations, meV": [37, 39, 41], "relaxation volume, Å³": -2.4, "strain energy of the fixed cell, eV": 0.0, "atoms around the guest (x y z from it, Å)": "Si -0.59 1.84 1.46; Si -0.59 -1.84 1.46; Ti 0.84 0.00 -2.38; Ti 1.79 1.79 0.08; Ti 1.79 -1.79 0.08; Ti -1.42 1.79 -1.12; Ti -1.42 -1.79 -1.12; Ti 0.84 0.00 2.55; Ti -2.38 0.00 1.34; Si 3.27 0.00 -1.06; Si -3.28 0.00 -1.06"}}, "at the Ti vacancy": {"lone vacancy's formation energy, eV": {"r²SCAN": 3.41, "r²SCAN+rVV10": 3.51, "PBEsol": 3.43, "RPBE": 3.1}, "solution energy, with the making of the vacancy, eV": {"from P₂ gas": {"static": {"r²SCAN": 2.7, "r²SCAN+rVV10": 2.52, "PBEsol": 2.02, "RPBE": 2.61}, "with zero-point energies": {"r²SCAN": 2.73, "r²SCAN+rVV10": 2.55, "PBEsol": 2.05, "RPBE": 2.65}}, "from PH₃, leaving H₂": {"static": {"r²SCAN": 3.68, "r²SCAN+rVV10": 3.5, "PBEsol": 3.09, "RPBE": 3.42}, "with zero-point energies": {"r²SCAN": 3.49, "r²SCAN+rVV10": 3.31, "PBEsol": 2.91, "RPBE": 3.25}}}, "binding energy, eV": {"static": {"r²SCAN": 2.8, "r²SCAN+rVV10": 2.9, "PBEsol": 2.94, "RPBE": 2.62}, "with zero-point energies": {"r²SCAN": 2.81, "r²SCAN+rVV10": 2.91, "PBEsol": 2.95, "RPBE": 2.63}}, "agreement": "r²SCAN, r²SCAN+rVV10, PBEsol and RPBE put the static binding energy from 2.62 to 2.94 eV, a spread of 11% of r²SCAN's value.", "log₁₀ of the vacancies per host atom that would trap half of the guests": {"100 °C": {"r²SCAN": -38.4, "r²SCAN+rVV10": -39.7, "PBEsol": -40.3, "RPBE": -35.9}, "400 °C": {"r²SCAN": -21.4, "r²SCAN+rVV10": -22.2, "PBEsol": -22.5, "RPBE": -20.1}, "800 °C": {"r²SCAN": -13.6, "r²SCAN+rVV10": -14.1, "PBEsol": -14.3, "RPBE": -12.7}}, "in r²SCAN": {"form": "The guest is on a site of Si, 0.06 Å from its centre. An atom of Si (3.2 Å from the guest) stands on a site of Ti.", "guest's nearest atoms' distances, Å": {"Si": [2.41, 2.41], "Ti": [2.49, 2.52, 2.52, 2.55, 2.55, 2.68]}, "guest's Bader charge, e": -1.7, "guest's Bader volume, Å³": 19.7, "quanta of the guest's vibrations, meV": [37, 37, 39], "relaxation volume, Å³": 0.7, "strain energy of the fixed cell, eV": 0.0, "atoms around the guest (x y z from it, Å)": "Si -0.76 1.75 1.47; Si -0.76 -1.75 1.47; Ti 0.80 0.00 -2.36; Ti 1.77 1.79 0.10; Ti 1.77 -1.79 0.10; Ti -1.50 1.75 -1.07; Ti -1.50 -1.75 -1.07; Ti 0.82 0.00 2.56; Si -3.00 0.00 1.08; Si 3.23 0.00 -1.04"}}}, "run_times": ["a perfect crystal, relaxed in r²SCAN in VASP, 4 runs (2 to 8 atoms): 74 to 1,187 s each on 32 vCPUs (AMD EPYC, Intel Xeon).", "a perfect crystal, relaxed in PBEsol in VASP, 3 runs (2 to 8 atoms): 35 to 664 s each on 32 vCPUs (AMD EPYC).", "a perfect crystal, relaxed in RPBE in VASP, 3 runs (2 to 8 atoms): 33 to 858 s each on 32 vCPUs (AMD EPYC, Intel Xeon).", "a perfect crystal, relaxed in r²SCAN+rVV10 in VASP, 3 runs (2 to 8 atoms): 77 to 810 s each on 32 vCPUs (AMD EPYC, Intel Xeon).", "a reference gas, relaxed in r²SCAN in VASP, with its vibrations, 3 runs (2 to 4 atoms): 186 to 377 s each on 16 vCPUs (AMD EPYC).", "a reference gas, relaxed in PBEsol in VASP, with its vibrations, 3 runs (2 to 4 atoms): 65 to 195 s each on 16 vCPUs (AMD EPYC, Intel Xeon).", "a reference gas, relaxed in RPBE in VASP, with its vibrations, 3 runs (2 to 4 atoms): 90 to 153 s each on 16 vCPUs (AMD EPYC).", "a reference gas, relaxed in r²SCAN+rVV10 in VASP, with its vibrations, 3 runs (2 to 4 atoms): 446 to 859 s each on 16 vCPUs (AMD EPYC).", "single points in r²SCAN and r²SCAN+rVV10 in VASP, with Bader charges by critic2, and r²SCAN's levels on the fine mesh, 9 runs (95 to 97 atoms): 2,287 to 6,779 s each on 32 vCPUs (AMD EPYC, Intel Xeon).", "a PBEsol single point in VASP, on the coarse mesh, 9 runs (95 to 97 atoms): 384 to 764 s each on 16 vCPUs (AMD EPYC, Intel Xeon).", "a RPBE single point in VASP, on the coarse mesh, 9 runs (95 to 97 atoms): 429 to 875 s each on 16 vCPUs (AMD EPYC, Intel Xeon).", "a search for forms and paths with the learned potential PET-MAD-S 1.6, which only proposes structures (97 atoms): 982 s on 8 vCPUs (AMD EPYC).", "a search for forms and paths with the learned potential PET-OMat-S 1.0, which only proposes structures (97 atoms): 491 s on 8 vCPUs (AMD EPYC).", "the choice of the next runs, with any further paths from the learned potential PET-MAD-S 1.6, 6 runs: 2 to 3 s each on 4 vCPUs (AMD EPYC).", "a r²SCAN single point in VASP, to screen a proposed structure, 61 runs (95 to 97 atoms): 334 to 860 s each on 16 vCPUs (AMD EPYC, Intel Xeon).", "a r²SCAN relaxation in VASP, with the guest's force constants, 6 runs (96 to 97 atoms): 1,119 to 2,067 s each on 32 vCPUs (AMD EPYC, Intel Xeon).", "a r²SCAN search for a saddle in VASP, with the guest's force constants and a descent to its ends, 2 runs (97 atoms): 2,522 to 5,088 s each on 32 vCPUs (AMD EPYC).", "PBEsol single points in VASP, with and without spin, 4 runs (96 to 97 atoms): 912 to 1,286 s each on 16 vCPUs (AMD EPYC, Intel Xeon).", "a search for single sites' forms with the learned potential PET-MAD-S 1.6, which only proposes structures, 2 runs (95 atoms): 378 to 454 s each on 4 vCPUs (AMD EPYC).", "a search for single sites' forms with the learned potential PET-OMat-S 1.0, which only proposes structures, 2 runs (95 atoms): 264 to 297 s each on 4 vCPUs (AMD EPYC).", "a r²SCAN relaxation in VASP, 2 runs (95 atoms): 628 to 1,103 s each on 32 vCPUs (AMD EPYC, Intel Xeon).", "a search for the guest's forms at a vacancy with the learned potential PET-MAD-S 1.6, which only proposes structures, 4 runs (96 atoms): 147 to 472 s each on 8 vCPUs (AMD EPYC).", "a search for the guest's forms at a vacancy with the learned potential PET-OMat-S 1.0, which only proposes structures, 2 runs (96 atoms): 99 to 138 s each on 8 vCPUs (AMD EPYC)."]}